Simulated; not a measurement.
{"property": "nucleation of a metal on a surface: a small cluster, flat against heaped", "metal": "Cu", "atoms": 3, "substrate": "Ag(111)", "series": ["Cu clusters on Ag(111), by the number of atoms", "Clusters of 3 atoms on Ag(111), by the metal", "Clusters of 3 Cu atoms, by the substrate"], "slab": "The slab was cut from the bulk crystal, and its lowest 32 atoms are held. Its cell has 64 atoms.", "method": "Plane-wave PAW DFT, with a dipole correction, a 3×3 k-mesh and 0.15 eV of Gaussian smearing, from which the energies are extrapolated to none. r²SCAN+rVV10 (cutoff 450 eV) chose the structures. RPBE (420 eV) and PBEsol (420 eV) relaxed those again wherever they give a value, with no wider search. Each of these has its own lattice constant. In the DFT code each final energy had a search for lower electronic states with collinear spins, which doesn't try every magnetic order. There is no spin–orbit, zero-point or thermal term, and no vibrations were calculated. The free atom is in each method's lowest state, which needn't be the real atom's.", "search": "The learned potentials PET-MAD-S v1.6.0 and PET-OMat-S v1.0.0 (with D3) relaxed 200 random, grown and altered starts, and any that split or came within 4.3 Å of its periodic image was dropped. r²SCAN+rVV10 at 450 eV on a 2×2 k-mesh shifted off Γ began to relax 11 of their low structures, and went on with 7, of which 4 had the full settings. A potential also chose some of the relaxations' steps, but every structure here ends on DFT's own forces (at most 0.06 eV/Å, or 0.08 in the other relaxed methods).", "definitions": "A cluster is heaped if an atom sits on top of others, or stands over 1.2 Å above one and clearly further from the slab, so an upright one counts. Any other is called flat, and can be tilted, puckered or even three-dimensional. Either may be a saddle. One under which a bond of the slab has parted counts apart, as reacted. Reactions, alloying and defects weren't searched for. But for their difference, the energies are of the lower of flat and heaped, and a positive binding is a gain.", "known_errors": "This method missed our own marks against measurements. In r²SCAN+rVV10, dimers' binding on metals had a median error of 47% (0.09 eV; always guessing the measured median gives 34%), too strong in 6 of 14, with the right sign in 10 of 11 changes over 0.1 eV. Lone atoms' binding, nearly all on metals, had a median error of 26% (0.53 eV; always guessing the measured median gives 15%), too strong in 21 of 26, with the right sign in 48 of 62 changes over 0.1 eV. Whether the flat cluster of six is the lower gave the observed wetting in 50 of 59 pairs, and wrongly said 'wets' in 9 and 'does not wet' in 0, while guessing that metals alone are wetted gets 50. No nitride, silica or passivated face was among these. A search of twice the effort from another seed, on 25 random pairs of this sort, ended over 0.1 eV lower for 8 of 129 structures and as much higher for 1 (by at most 1.2 eV, or 11% of that one's binding against free atoms). It found 6 forms that the first hadn't, and missed 3. With a denser mesh (and a metal one layer thicker) or a wider sheet, the binding per atom of 12 clusters of four against free atoms moved by at most 0.09 eV (2%). Heaped less flat moved by at most 0.11 eV (10% of its mean size), but for one case whose new search missed the lowest heap, by 2.0 eV.", "energies_eV": {"heaped less flat, for the whole cluster (positive if flat is lower)": {"r²SCAN+rVV10": 0.84, "RPBE": 0.45, "PBEsol": 0.84}, "binding per atom, against lone adatoms": {"r²SCAN+rVV10": 0.29, "RPBE": 0.22, "PBEsol": 0.28}, "binding of the last atom, against a lone adatom": {"r²SCAN+rVV10": 0.62, "RPBE": 0.47, "PBEsol": 0.57}, "energy per atom over the bulk metal": {"r²SCAN+rVV10": 1.09, "RPBE": 0.87, "PBEsol": 1.04}, "binding per atom, against free atoms": {"r²SCAN+rVV10": 3.05, "RPBE": 2.17, "PBEsol": 3.04}}, "agreement_on_the_sign": {"heaped less flat, for the whole cluster (positive if flat is lower)": "all 3 methods agree", "binding per atom, against lone adatoms": "all 3 methods agree"}, "structures_in_r²SCAN+rVV10": {"surface_cell_ang": [[11.53, 0.0], [5.77, 9.99]], "flat": {"shape": "planar", "raised_atoms": 0, "distances_between_neighbours_ang": [2.43, 2.43, 2.43], "each_atom's_nearest_in_the_slab_ang": ["Ag 2.55, Ag 2.55, Ag 2.66", "Ag 2.55, Ag 2.55, Ag 2.66", "Ag 2.55, Ag 2.55, Ag 2.66"], "heights_over_the_clean_slab's_highest_atom_but_H_ang": [1.91, 1.91, 1.91], "largest_move_of_a_slab_atom_but_H_ang": 0.12, "bader_charge_e": 0.13, "atoms'_Hirshfeld_moments_muB": [0.0, 0.0, 0.0], "moment_of_the_cell_muB": 0.0, "work_function_eV": 4.31, "binding_within_the_cluster_lifted_off_and_frozen_eV": 3.77, "binding_of_that_frozen_cluster_to_the_slab_eV": 5.36, "distance_to_its_periodic_image_ang": 9.1, "atoms_from_its_middle_ang": ["Cu 1.22 -0.70 0.00", "Cu -1.22 -0.70 0.00", "Cu 0.00 1.41 0.00"], "nearest_slab_atoms_ang": ["Ag -1.53 0.88 -1.97", "Ag 0.00 -1.76 -1.97", "Ag 1.53 0.88 -1.98", "Ag 2.89 -1.67 -1.84", "Ag 0.00 3.33 -1.84", "Ag -2.89 -1.67 -1.84"]}, "heaped": {"shape": "planar", "raised_atoms": 1, "distances_between_neighbours_ang": [2.3, 2.3, 2.45], "each_atom's_nearest_in_the_slab_ang": ["Ag 2.55, Ag 2.58, Ag 2.63", "Ag 2.55, Ag 2.58, Ag 2.63", "Ag 4.11"], "heights_over_the_clean_slab's_highest_atom_but_H_ang": [1.92, 1.92, 3.87], "largest_move_of_a_slab_atom_but_H_ang": 0.15, "bader_charge_e": 0.1, "atoms'_Hirshfeld_moments_muB": [0.0, 0.0, 0.0], "moment_of_the_cell_muB": 0.0, "work_function_eV": 4.25, "binding_within_the_cluster_lifted_off_and_frozen_eV": 3.95, "binding_of_that_frozen_cluster_to_the_slab_eV": 4.34, "distance_to_its_periodic_image_ang": 9.1, "atoms_from_its_middle_ang": ["Cu 1.23 -0.03 -0.65", "Cu -1.23 -0.03 -0.65", "Cu 0.00 0.06 1.30"], "nearest_slab_atoms_ang": ["Ag 0.00 -0.90 -2.70", "Ag -1.45 1.69 -2.57", "Ag 1.45 1.69 -2.56", "Ag 2.89 -0.83 -2.52", "Ag -2.89 -0.83 -2.52"]}}, "lone_adatom": {"binding_against_the_free_atom_eV": {"r²SCAN+rVV10": 2.75, "RPBE": 1.95, "PBEsol": 2.75}, "in_r²SCAN+rVV10": {"each_atom's_nearest_in_the_slab_ang": ["Ag 2.52, Ag 2.52, Ag 2.52"], "heights_over_the_clean_slab's_highest_atom_but_H_ang": [1.85], "largest_move_of_a_slab_atom_but_H_ang": 0.04, "bader_charge_e": 0.05, "atoms'_Hirshfeld_moments_muB": [0.0], "moment_of_the_cell_muB": 0.0, "work_function_eV": 4.3}}, "free_atom's_unpaired_electrons": {"r²SCAN+rVV10": 1.0, "RPBE": 1.0, "PBEsol": 1.0}, "bulk_metal_cohesive_energy_eV": {"r²SCAN+rVV10": 4.14, "RPBE": 3.04, "PBEsol": 4.08}, "clean_slab_in_r²SCAN+rVV10": {"work_function_eV": 4.53}, "other_runs": "Those of the lone adatom, the clean slab and the other references are in this pair's record of two atoms, and each smaller cluster's in its own.", "run_times": ["search for a cluster's structures on the learned potential PET-MAD-S v1.6.0 (67 atoms): 387 s on 8 vCPUs (AMD EPYC).", "search for a cluster's structures on the learned potential PET-OMat-S v1.0.0 (67 atoms): 128 s on 8 vCPUs (AMD EPYC).", "r²SCAN+rVV10 points of a first look at a cluster (first steps chosen on PET-MAD-S v1.6.0, corrected to them), in the DFT code, 5 runs (67 atoms): 77 to 196 s each on 8 vCPUs (AMD EPYC, Intel Xeon).", "r²SCAN+rVV10 points of a first look at a cluster (first steps chosen on PET-OMat-S v1.0.0, corrected to them), in the DFT code, 6 runs (67 atoms): 69 to 324 s each on 8 vCPUs (AMD EPYC, Intel Xeon).", "r²SCAN+rVV10 points that relax a cluster, with the search for lower states (first steps chosen on PET-OMat-S v1.0.0, corrected to them), in the DFT code, 4 runs (67 atoms): 380 to 734 s each on 16 vCPUs (AMD EPYC, Intel Xeon).", "RPBE points that relax a cluster, with the search for lower states (first steps chosen on PET-OMat-S v1.0.0, corrected to them), in the DFT code, 2 runs (67 atoms): 205 to 322 s each on 16 vCPUs (AMD EPYC).", "PBEsol points that relax a cluster, with the search for lower states (first steps chosen on PET-OMat-S v1.0.0, corrected to them), in the DFT code, 2 runs (67 atoms): 195 to 196 s each on 16 vCPUs (AMD EPYC).", "r²SCAN+rVV10 single points of a cluster lifted off its slab, with the search for lower states, in the DFT code, 2 runs (3 atoms): 42 to 74 s each on 8 vCPUs (AMD EPYC)."]}